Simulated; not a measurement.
{"formula": "In2HfSe3", "space_group": "P2_1/m", "property": "band gap", "method": {"name": "HSE06, without phonons or spin–orbit coupling, but for the values that name the coupling", "program": "dft", "known_error": "In our tests on 27 semiconductors to which it gave under 1 eV, HSE06 missed the measured gap by 0.2 eV on average."}, "notes": ["HSE06's band edges were sought on its k-mesh, at points where the ground state's bands lie at or near their edges, and where its own levels pointed to a narrower gap. So a place that symmetry doesn't fix is usually taken from those bands, and is only rough.", "The change that spin–orbit coupling makes to the gap is from HSE06 made self-consistent with it.", "Coordinates of k are in the reciprocal axes of the conventional cell."], "caution": "The crystal's structure or ground state is in some doubt; see the notes after the results.", "values": {"band_gap_eV": 0.17, "gap_type": "indirect", "valence_top_at": "near k = (0.22, 0, −0.51)", "conduction_bottom_at": "near k = (0.49, 0.46, −0.47)", "least_direct_gap_eV": 0.62, "least_direct_gap_at": "near k = (0.24, 0, −0.52)", "band_gap_with_spin_orbit_eV": 0.15, "least_direct_gap_with_spin_orbit_eV": 0.62}, "structure": {"cell": {"a": 9.223, "b": 3.823, "c": 9.285, "beta": 100.01}, "sites": [["In", "2e", 0.0029, 0.25, 0.1811], ["In", "2e", 0.7529, 0.25, 0.5551], ["Hf", "2e", 0.4044, 0.25, 0.8272], ["Se", "2e", 0.1468, 0.25, 0.6587], ["Se", "2e", 0.4979, 0.25, 0.3292], ["Se", "2e", 0.679, 0.25, -0.0015]], "relaxed_in": "r²SCAN+rVV10", "starting_structure": "a guess, made by putting other elements into another crystal's structure, and relaxing or resizing it with learned potentials"}, "ground_state": {"method": "r²SCAN+rVV10", "program": "dft", "energy_above_hull_meV_per_atom": 47, "band_gap_eV": 0.09, "band_gap_with_spin_orbit_eV": 0.06, "magnetic_order": "none"}, "notes_on_the_results": {"notes": ["The remaining notes are on the crystal's structure and ground state.", "The crystal's relaxation moved far from the starting structure."]}, "run_times": {"this_property": ["HSE06 single point with band energies, 4 runs (12 atoms): from 11 s (12 k-points, bands at 2 k-points) to 70 s (48 k-points, bands at 11 k-points) on 16 vCPUs, summing to 3.2 min.", "HSE06+SOC single point with band energies (12 atoms, 12 k-points, bands at 2 k-points): 2.4 min on 32 vCPUs (Intel Xeon).", "Together these used 2.1 vCPU-hours."]}}